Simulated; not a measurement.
{"formula": "SrCaPt", "space_group": "Pnma", "property": "orbital make-up of the electronic states", "method": {"name": "r²SCAN, with Löwdin's projections of the states", "program": "our DFT code", "known_error": "In our tests on 61 crystals, our DFT code and VASP agreed within 0.05 eV on a centre and 1 point on a share nine times in ten, but another choice of orbitals often changes a share by 10 to 60% of itself, and typically moves a centre by 0.1 eV, or by 0.3 for an early metal's d and 0.7 for a metal's p."}, "notes": ["Our DFT code projects the states on free atoms' orbitals, made orthogonal by Löwdin's method, and our own script averages over energy, so counts and shares are approximate.", "A shell's centre is the mean energy of the middle 80% of its filled states, over all its element's atoms, and its marks are the means around their 10% and 90% points. Its count includes its share of the bonds, so a formally empty shell has one too.", "Energies are from the Fermi level, and states are counted down to −12 eV. A shell may have gaps between its marks, so its centre is a mean and needn't be a level. Weight in a distant band can pull a mark far out, and the centre too.", "Densities of states are of both spins, and are converged to about 5%, except beside narrow peaks and in dips. Those at the Fermi level are averaged over about 0.1 eV, so beside a steep edge they take in its tail.", "The rest of the states lies in shells that aren't named, such as most elements' outer s, or in no orbital, as between the atoms. Most metals' empty p shells aren't projected on, so their neighbours' counts and shares take in part of that weight.", "The empty d shells of Sr and Ca are projected on for the shares, and not for the counts.", "The d shells of Sr and Ca are wide enough to take in part of the neighbours' states, so their weight at the Fermi level can be too high.", "These states are calculated without spin–orbit coupling, which would split Pt 5d."], "structure": {"cell": {"a": 8.003, "b": 4.597, "c": 9.25}, "sites": [["Sr", "4c", 0.0265, 0.25, 0.1711], ["Ca", "4c", 0.1432, 0.25, 0.566], ["Pt", "4c", 0.2715, 0.25, 0.8789]], "relaxed_in": "r²SCAN", "starting_structure": "a guess, made by putting other elements into another crystal's structure, and relaxing or resizing it with learned potentials"}, "values": {"filled_shells": {"Pt 5d": {"electrons_per_atom": 9.6, "centre_eV": -2.94, "lower_mark_eV": -3.2, "upper_mark_eV": -2.7}}, "states_at_the_fermi_level_per_eV_per_atom": 0.29, "mean_states_per_eV_per_atom_in_ranges_from_the_fermi_level": {"−1.5 to 0 eV": 0.42, "−0.3 to 0 eV": 0.26, "0 to 0.3 eV": 0.41, "0 to 1.5 eV": 0.83}, "shares_at_the_fermi_level_percent": {"Sr 4d": 30, "Ca 3d": 24, "Pt 5d": 7, "the rest": 39}, "states_at_the_fermi_level_per_eV_per_atom_of_its_element": {"Sr 4d": 0.27, "Ca 3d": 0.21, "Pt 5d": 0.06}}, "ground_state": {"method": "r²SCAN", "program": "our DFT code", "energy_above_hull_meV_per_atom": 0, "magnetic_order": "none"}, "notes_on_the_results": {"notes": ["Within 1.5 eV of the Fermi level the density of states, per eV and atom and averaged over about 0.1 eV, is highest (1.34) at +1.10 eV. It stays above half of that from +0.48 to +1.38 eV. Within 1.5 eV of the Fermi level it is lowest (0.20) at the lower end of that range."]}, "run_times": {"this_property": ["Our DFT code, r²SCAN single point with density of states, 2 runs (12 atoms, 160 k-points, 784-point k-mesh for the density of states): 35 to 41 s each on 16 vCPUs (AMD EPYC).", "Of these, the runs added for the analysis of the shells (methods run: r²SCAN) used 9.3 vCPU-minutes.", "Of these, the runs added for the analysis of the Fermi level (methods run: r²SCAN) used 11 vCPU-minutes.", "A calculation may also rest on runs that weren't added for it."]}}